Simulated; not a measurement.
{"formula": "NaLaEuF6", "space_group": "P3", "property": "effective masses", "method": {"name": "r²SCAN without spin–orbit coupling or phonons, as the bare bands' conductivity masses, averaged over each edge's carriers at 300 K", "program": "The DFT code and BoltzTraP2 26.3.1"}, "notes": ["A carrier's mass is the harmonic mean over directions.", "The distance to the next band is the least at one k-point, among the states within 0.1 eV of the edge.", "A density-of-states mass is that of one band with both spins which would hold as many carriers.", "Spin–orbit coupling on its heavy atoms can change the masses markedly.", "The moments are held in their order, which a real crystal may have lost at 300 K. Another order, even of nearly the same energy, can halve or double a heavy mass.", "Values are capped at 50 mₑ. A heavier mass is only rough, and the interpolation's noise can make it far too light.", "r²SCAN puts europium's filled 4f states too high, so the holes here may be theirs where a real crystal's aren't.", "The remaining notes are on the crystal's structure and ground state.", "r²SCAN can make the volume of a compound of divalent Eu 5% too small.", "r²SCAN puts europium's filled 4f states too high, so the real gap may be much wider than r²SCAN's.", "r²SCAN can choose the wrong magnetic order, or give one to a crystal that really has none."], "caution": "Some of these results are doubtful; see the notes after them.", "structure": {"cell": {"a": 6.177, "c": 3.846}, "sites": [["Na", "1a", 0, 0, 0], ["La", "1b", "1/3", "2/3", 0.2826], ["Eu", "1c", "2/3", "1/3", 0.7649], ["F", "3d", 0.094, 0.3908, 0.7809], ["F", "3d", 0.3766, 0.2996, 0.2666]], "relaxed_in": "r²SCAN", "starting_structure": "a guess, made by putting other elements into another crystal's structure, and relaxing or resizing it with learned potentials"}, "values": {"electron_mass_mₑ": "over 50", "electron_masses_by_direction_mₑ": {"in the ab plane": "over 50", "along c": 23}, "electron_density_of_states_mass_mₑ": 32, "effective_density_of_conduction_states_at_300_K_per_cm3": 4.6e+21, "conduction_bottom_at": "A", "distance_to_the_next_conduction_band_of_its_spin_eV": 0.1, "distance_to_the_conduction_bottom_of_the_other_spin_eV": 0.01, "hole_mass_mₑ": "over 50", "hole_masses_by_direction_mₑ": {"in the ab plane": "over 50", "along c": "over 50"}, "hole_density_of_states_mass_mₑ": "over 50", "valence_top_at": "A", "distance_to_the_next_valence_band_of_its_spin_eV": 0.0, "distance_to_the_valence_top_of_the_other_spin_eV": "over 3"}, "ground_state": {"method": "r²SCAN", "program": "dft", "energy_above_hull_meV_per_atom": 0, "magnetic_order": "ferromagnetic", "kind_of_order_is_decided_in_this_method": false}, "notes_on_the_results": {"notes": ["Electrons, whose edge lies at A: 3700 mₑ in the ab plane and 22.8 along c, with a harmonic mean of 68. Their density-of-states mass, that of one band with both spins which would hold as many carriers as all their valleys do, is 32.4 mₑ. At the edge's own wavevector, the next band of its spin lies 0.14 eV higher. Among the states within 0.1 eV of the edge, that vertical distance falls to about 0.10 eV. The other spin's edge lies about 0.01 eV higher.", "Holes, whose edge lies at A: 780 mₑ in the ab plane and 290 along c, with a harmonic mean of 500. Their density-of-states mass, that of one band with both spins which would hold as many carriers as all their valleys do, is 57 mₑ. At the edge's own wavevector, the next band of its spin lies 0.03 eV lower. Among the states within 0.1 eV of the edge, that vertical distance falls to zero. The other spin's edge lies about 6.85 eV lower.", "HSE06 puts the conduction bottom at Γ, so the electrons' masses may differ from these.", "HSE06 puts the valence top at Γ, so the holes' masses may differ from these.", "The gap of these bands, 0.65 eV, is well under HSE06's, 3.22, so their edges may be other states than the real ones, or have other shapes.", "The remaining notes are on the crystal's structure and ground state.", "The magnetic order is undecided, since the lowest states are too close to rank with confidence."], "on_the_method": {"known_error": "We have no test on magnets or on bands as narrow as its electrons' and holes', whose masses depend strongly on the functional, and whose real carriers often hop as small polarons."}}, "run_times": {"this_property": ["r²SCAN single point with band energies, 4 runs (9 atoms, 384 k-points, spin-polarised): from 29 s (bands at 94 k-points) to 37 s (bands at 320 k-points) on 16 vCPUs, summing to 2.1 min.", "BoltzTraP2, band interpolation and Boltzmann transport (9 atoms, 21 bands, 94 irreducible k-points): 11 s on 4 vCPUs (AMD EPYC).", "Together these used 34 vCPU-minutes."]}}